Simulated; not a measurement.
{"formula": "NaSi3As3", "space_group": "Pbam", "property": "orbital make-up of the electronic states", "method": {"name": "r²SCAN, with Löwdin's projections of the states", "program": "our DFT code", "known_error": "In our tests on 61 crystals, our DFT code and VASP agreed within 0.05 eV on a centre and 1 point on a share nine times in ten, but another choice of orbitals often changes a share by 10 to 60% of itself, and typically moves a centre by 0.1 eV, or by 0.3 for an early metal's d and 0.7 for a metal's p."}, "notes": ["Our DFT code projects the states on free atoms' orbitals, made orthogonal by Löwdin's method, and our own script averages over energy, so counts and shares are approximate.", "A shell's centre is the mean energy of the middle 80% of its filled states, over all its element's atoms, and its marks are the means around their 10% and 90% points. Its count includes its share of the bonds, so a formally empty shell has one too.", "Energies are from the valence-band top, and states are counted down to −17 eV. A shell may have gaps between its marks, so its centre is a mean and needn't be a level. Weight in a distant band can pull a mark far out, and the centre too.", "The shares of the highest filled and the lowest empty state are means over any states that are degenerate with them. Those within 0.3 eV can differ, since a flatter band nearby can outweigh that state.", "The rest of the states lies in shells that aren't named, such as most elements' outer s, or in no orbital, as between the atoms. Most metals' empty p shells aren't projected on, so their neighbours' counts and shares take in part of that weight.", "The remaining notes are on the crystal's structure and ground state.", "The gap in r²SCAN is typically 20 to 30% too narrow, by our tests."], "values": {"filled_shells": {"Si 3p": {"electrons_per_atom": 2.6, "centre_eV": null, "lower_mark_eV": null, "upper_mark_eV": -1.3}, "As 4s": {"electrons_per_atom": 1.6, "centre_eV": -10.21, "lower_mark_eV": -12.7, "upper_mark_eV": -3.9}, "As 4p": {"electrons_per_atom": 3.7, "centre_eV": -2.56, "lower_mark_eV": -6.5, "upper_mark_eV": -0.5}}, "shares_within_0.3_eV_of_the_valence_band_top_percent": {"As 4p": 80, "Si 3p": 12, "As 4s": 2, "the rest": 7}, "shares_within_0.3_eV_of_the_conduction_band_bottom_percent": {"Si 3p": 36, "As 4p": 28, "As 4s": 7, "the rest": 29}, "shares_of_the_highest_filled_state_percent": {"As 4p": 80, "Si 3p": 11, "As 4s": 1, "the rest": 8}, "shares_of_the_lowest_empty_state_percent": {"As 4p": 33, "Si 3p": 22, "As 4s": 6, "the rest": 38}}, "structure": {"cell": {"a": 10.065, "b": 18.033, "c": 3.647}, "sites": [["Na", "4g", 0.1648, 0.2031, 0], ["Si", "4g", 0.1119, 0.985, 0], ["Si", "4g", 0.1741, 0.8601, 0], ["Si", "4h", 0.0947, 0.4633, 0.5], ["As", "4g", 0.0883, 0.3799, 0], ["As", "4h", 0.1062, 0.7879, 0.5], ["As", "4h", 0.217, 0.0462, 0.5]], "relaxed_in": "r²SCAN", "starting_structure": "a guess, made by putting other elements into another crystal's structure, and relaxing or resizing it with learned potentials"}, "ground_state": {"method": "r²SCAN", "program": "our DFT code", "energy_above_hull_meV_per_atom": 0, "magnetic_order": "none"}, "notes_on_the_results": {"notes": ["Part of Si 3p lies far down, among the s bands, which pull its lower mark down to −10.7 eV, and can pull its centre too, which comes out at −4.22 eV, so neither is given as a value."]}, "run_times": {"this_property": ["Our DFT code, r²SCAN single point with density of states (28 atoms, 63 k-points, 270-point k-mesh for the density of states): 96 s on 16 vCPUs (Intel Xeon)."]}}